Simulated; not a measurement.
{"material": "Pnma GdGaO₃(110) on I4₁/amd NbBO₄(110)", "family": "junctions of semiconductors and insulators", "design": {"substrate": "NbBO4", "film": "GdGaO3", "fit": 1}, "method": "One abrupt interface between two stoichiometric slabs in vacuum, at 0 K, with the film strained to the substrate. Indices are on the axes of each space group's standard setting. Each crystal was relaxed beforehand in r²SCAN+rVV10 in VASP. The learned potential PET-MAD ranked its faces and endings, and with D3 chose the arrangement, and but for magnetic metals and some other magnets set the film's thinning and inner displacements and each slab's far face, which DFT holds as they are. r²SCAN+rVV10 in our DFT code (PAW, 480 eV, dipole correction) relaxed up to 6 Å on each side of the interface, and the same atoms of each slab alone, for up to three pairs of endings. The values are those of the pair with the highest work of separation less the cost of its two cuts, which is the potential's less what the bare slabs gain in DFT. Band edges are those of the unstrained bulk crystals in HSE06, plus any spin–orbit shift from r²SCAN in VASP, lined up by the atoms' potentials in each slab's middle, and followed to the interface along any field there.", "check_against_measurements": {"summary": "The valence offsets were compared with published measurements on 103 pairs, whatever face was measured, and the conduction offsets on 40, many of them derived from measured gaps. They were 0.91 and 0.93 eV off (root mean square). Half of the valence offsets were within 0.38 eV, but 19 missed by over 1 eV, and the worst by 3.9 eV. Sorted afterwards, those with a face that is said to be made neutral by a partly filled plane, or with a warning of a field, did no better than predicting no change, and those with a gap of over 6 eV were about 1.2 eV off. The work and the dipole are unchecked. About a fifth of the library was added after this comparison: most of its magnets, ordered alloys and semimetals, every crystal of over 24 atoms, and those with Pr, Nd or a noble gas.", "properties": {"valence offset": {"bar": "missed, with a mean error in a change of 0.92 eV, against a bar of 0.35 and 1.76 for predicting no change", "least_change_taken_as_resolved": "0.95 eV"}, "conduction offset": {"bar": "missed, with a mean error in a change of 0.70 eV, against a bar of 0.35 and 1.42 for predicting no change", "least_change_taken_as_resolved": "0.95 eV"}}}, "known_limit": "Where our DFT code holds a lanthanide's 4f shell in the core, it uses pslibrary's PAW files with an added f projector. That projector was set by agreement with VASP, so a repeat in VASP isn't wholly independent.", "warnings": ["The 4f electrons of Gd are held in the core, as for a trivalent atom, by pslibrary's PAW files with an added f projector that was set by agreement with VASP.", "Nothing tests how far the two crystals would react in time, or whether this interface could be grown. Other faces, endings or oxygen contents can give very different values."], "caution": "Some of these results are doubtful; see the notes after them.", "substrate": {"formula": "NbBO4", "space_group": "I4_1/amd", "lattice_lengths_A": [6.216, 6.216, 5.482], "face": "(110)", "cells_in_the_ending": 1, "outer_planes_before_relaxing": "O₂, NbB at 0.8 Å, O₂ at 1.6 Å, O₂ at 2.2 Å", "on_the_relaxed_bare_face": "each element's outermost atom lies at a depth of 0.0 Å for O, 1.3 Å for B and 1.4 Å for Nb", "hse06_gap_eV": 4.3, "r2scan_rvv10_gap_without_spin_orbit_coupling_eV": 3.18, "spin_orbit_coupling_included": true, "bare_ionisation_energy_eV": 9.8, "bare_electron_affinity_eV": 5.5}, "film": {"formula": "GdGaO3", "space_group": "Pnma", "lattice_lengths_A": [5.528, 7.578, 5.285], "face": "(110)", "cells_in_the_ending": 1, "outer_planes_before_relaxing": "O₂, GdO at 0.5 Å, Ga₂ at 1.3 Å, GdO at 2.0 Å (the cut goes through a plane of GdO₄, and leaves it partly filled, with O₂)", "on_the_relaxed_bare_face": "each element's outermost atom lies at a depth of 0.0 Å for O, 0.4 Å for Gd and 1.2 Å for Ga", "note": "The lattice lengths are the unstrained crystal's, and the bare levels the strained film's.", "hse06_gap_eV": 5.82, "r2scan_rvv10_gap_without_spin_orbit_coupling_eV": 4.77, "spin_orbit_coupling_included": true, "bare_ionisation_energy_eV": 7.95, "bare_electron_affinity_eV": 2.13}, "fit": "1 cell of GdGaO₃(110) on 2 of NbBO₄(110), with [001] along [1-1-1], in 48.2 Å² and 186 atoms; the film is strained by +2.0% and −4.7% in the plane and +1.4% along its normal", "values": {"valence_offset_eV": 0.19, "conduction_offset_eV": 1.71, "work_of_separation_J_per_m2": 1.36, "shortest_distance_across_A": 1.96, "interface_dipole_eV": -1.66, "alignment": "staggered (type II), with the lower conduction edge in NbBO₄ and the higher valence edge in GdGaO₃"}, "standard_errors": {}, "definitions": {"valence_offset_eV": "The film's valence edge less the substrate's.", "conduction_offset_eV": "The film's conduction edge less the substrate's.", "work_of_separation_J_per_m2": "The energy to part the interface into two relaxed slabs, with the film still strained.", "shortest_distance_across_A": "The shortest distance between an atom of the substrate and one of the film.", "interface_dipole_eV": "How far joining raises the film's levels against the substrate's, from where a common vacuum level puts them."}, "search": ["the learned potential PET-MAD, with D3's dispersion, relaxed 32 placings of 2 pairs of endings, and has a work of separation of 1.38 J/m² for this one", "NbBO₄ ends, before relaxing and in one cell of its face, in O₂, NbB at 0.8 Å, O₂ at 1.6 Å, O₂ at 2.2 Å", "GdGaO₃ ends, before relaxing and in one cell of its face, in O₂, GdO at 0.5 Å, Ga₂ at 1.3 Å, GdO at 2.0 Å (the cut goes through a plane of GdO₄, and leaves it partly filled, with O₂)", "the potential has no spin, and was given Y in place of Gd"], "other_endings": ["in the same DFT with GdGaO₃ ending in GdO, O at 0.4 Å, O at 0.7 Å, Ga₂ at 1.4 Å (the cut goes through a plane of Gd₂O₄, and leaves it partly filled, with GdO₂), which ranks 0.54 J/m² behind: valence offset −0.69 eV, conduction offset +0.83 eV, dipole −4.10 eV and work of separation 0.88 J/m², with a bare ionisation energy of 6.39 eV for GdGaO₃ and O–Nb nearest across (its joined cell's furthest atom, of O, moved 2.40 Å; less sure, for a rearranged joined cell, a rearranged bare slab and the start of a reaction or of mixing)"], "bonding": "shortest distance across 1.96 Å (O–Nb, the film's atom first); contacts within 1.17 times their covalent radii and 0.7 Å of both atoms' shortest: O–Nb 4.1 per nm² at 1.96–2.11 Å, Ga–O 4.1 per nm² at 1.96–2.05 Å, Gd–O 2.1 per nm² at 2.17 Å", "structure": {"cell_A": [[5.18, 0.0, 0.0], [0.622, 9.304, 0.0], [0.0, 0.0, 51.84]], "symbols": "O O Nb B O O O O Nb B O O O O Nb B O O O O Nb B O O O O Nb B O O O O Nb B O O O O Nb B O O O O Nb B O O O O Nb B O O O O Nb B O O O O Nb B O O O O Nb B O O O O Nb B O O O O Nb B O O O O Nb B O O O O Nb B O O O O Gd O Ga Ga O Gd O O O O Gd O Ga Ga O Gd O O O O Gd O Ga Ga O Gd O O O O Gd O Ga Ga O Gd O O O O Gd O Ga Ga O Gd O O O O Gd O Ga Ga O Gd O O O O Gd O Ga Ga O Gd O O O O Gd O Ga Ga O Gd O O O O Gd O Ga Ga O Gd O O", "substrate_atoms": 96, "positions_from_the_learned_potential_A": [[3.9, 1.04, 6.64], [4.2, 3.6, 6.63], [5.49, 4.65, 7.61], [4.04, 2.32, 7.38], [2.8, 2.06, 8.25], [5.27, 2.6, 8.26], [1.19, 0.37, 8.96], [1.71, 4.28, 8.97], [1.45, 2.33, 9.72], [2.9, 4.65, 9.76], [5.03, 1.22, 10.53], [3.06, 3.43, 10.52], [0.47, 3.43, 11.14], [2.43, 1.23, 11.14], [4.04, 2.33, 11.92], [5.49, 4.65, 11.92], [4.32, 4.25, 12.71], [3.76, 0.4, 12.71], [2.62, 2.72, 13.34], [0.28, 1.93, 13.34], [2.9, 4.65, 14.12], [1.45, 2.33, 14.12], [1.29, 3.55, 14.91], [1.61, 1.1, 14.91], [4.2, 1.1, 15.53], [3.88, 3.55, 15.53], [5.49, 4.65, 16.32], [4.04, 2.33, 16.32], [2.87, 1.93, 17.11], [5.21, 2.72, 17.11], [1.17, 0.4, 17.73], [1.73, 4.25, 17.73], [1.45, 2.33, 18.52], [2.9, 4.65, 18.52], [5.0, 1.23, 19.28], [3.07, 3.43, 19.3], [0.48, 3.44, 19.92], [2.38, 1.22, 19.92], [4.04, 2.34, 20.66], [0.34, 4.67, 20.74], [4.37, 4.24, 21.54], [3.71, 0.42, 21.47], [2.62, 2.69, 22.05], [0.31, 1.85, 22.04], [5.64, 9.19, 22.86], [1.32, 2.67, 22.45], [1.13, 3.62, 23.39], [0.53, 0.64, 24.36], [1.62, 5.7, 6.64], [1.92, 8.26, 6.63], [2.59, 0.0, 7.61], [1.76, 6.98, 7.38], [0.52, 6.71, 8.25], [2.99, 7.25, 8.26], [4.09, 5.02, 8.96], [4.61, 8.94, 8.97], [4.35, 6.98, 9.72], [5.18, 0.0, 9.76], [2.75, 5.87, 10.53], [0.78, 8.08, 10.52], [3.37, 8.08, 11.14], [5.33, 5.88, 11.14], [1.76, 6.98, 11.92], [3.21, 9.3, 11.92], [2.04, 8.91, 12.71], [1.48, 5.05, 12.71], [5.53, 7.38, 13.34], [3.18, 6.58, 13.34], [0.62, 9.3, 14.12], [4.35, 6.98, 14.12], [4.19, 8.21, 14.91], [4.51, 5.75, 14.91], [1.92, 5.75, 15.53], [1.6, 8.21, 15.53], [3.21, 9.3, 16.32], [1.76, 6.98, 16.32], [0.59, 6.58, 17.11], [2.94, 7.38, 17.11], [4.07, 5.05, 17.73], [4.63, 8.91, 17.73], [4.35, 6.98, 18.52], [0.62, 9.3, 18.52], [2.75, 5.88, 19.3], [0.77, 8.08, 19.33], [3.35, 8.07, 19.96], [5.33, 5.9, 19.96], [1.79, 6.94, 20.77], [3.16, 9.3, 20.72], [2.04, 8.87, 21.58], [1.56, 5.04, 21.45], [5.62, 7.24, 22.27], [3.22, 6.55, 22.28], [2.97, 4.66, 23.06], [4.38, 6.95, 23.13], [4.25, 8.25, 23.74], [4.55, 5.8, 23.97], [3.27, 2.22, 45.21], [0.39, 0.53, 44.8], [1.26, 2.54, 44.74], [5.44, 4.64, 44.68], [1.5, 5.54, 43.75], [3.95, 1.1, 43.97], [2.94, 6.65, 43.53], [1.77, 8.61, 43.18], [2.07, 3.92, 42.96], [4.91, 2.33, 42.78], [2.25, 1.25, 42.79], [4.76, 8.82, 42.76], [4.18, 4.39, 42.71], [0.46, 6.28, 42.35], [4.12, 7.26, 41.74], [1.34, 2.6, 41.68], [2.62, 8.22, 41.09], [3.67, 0.83, 40.9], [3.5, 5.62, 40.84], [0.38, 3.94, 40.61], [2.88, 2.87, 40.51], [0.64, 1.21, 40.43], [1.38, 5.95, 40.26], [5.2, 7.93, 40.15], [1.7, 8.88, 39.5], [3.98, 4.23, 39.5], [2.71, 0.53, 38.82], [1.4, 2.51, 38.68], [2.12, 7.24, 38.51], [5.09, 5.56, 38.38], [2.43, 4.52, 38.36], [4.42, 2.81, 38.23], [4.3, 7.62, 38.07], [0.1, 0.19, 37.89], [3.78, 1.2, 37.23], [1.5, 5.85, 37.23], [2.28, 2.2, 36.57], [3.89, 4.07, 36.39], [3.76, 8.88, 36.24], [0.58, 7.17, 36.1], [3.09, 6.13, 36.08], [0.88, 4.45, 35.95], [1.6, 9.18, 35.78], [4.85, 1.86, 35.65], [1.3, 2.81, 34.97], [4.2, 7.46, 34.97], [2.93, 3.76, 34.29], [1.62, 5.75, 34.15], [1.72, 1.17, 33.98], [5.31, 8.79, 33.85], [2.64, 7.76, 33.83], [4.64, 6.04, 33.7], [3.89, 1.55, 33.55], [0.32, 3.42, 33.36], [4.0, 4.43, 32.7], [1.72, 9.08, 32.7], [2.5, 5.43, 32.05], [4.11, 7.31, 31.86], [3.35, 2.81, 31.71], [0.17, 1.1, 31.57], [2.69, 0.06, 31.55], [1.1, 7.69, 31.43], [1.2, 3.11, 31.25], [5.06, 5.09, 31.12], [1.52, 6.05, 30.46], [3.81, 1.39, 30.46], [3.19, 6.96, 29.78], [1.91, 8.95, 29.66], [1.95, 4.43, 29.49], [4.9, 2.79, 29.35], [2.24, 1.71, 29.37], [4.94, 9.29, 29.2], [4.09, 4.84, 28.94], [0.58, 6.63, 28.81], [4.37, 7.73, 28.11], [1.33, 3.04, 28.27], [2.83, 8.67, 27.61], [3.73, 1.34, 27.43], [3.66, 6.18, 27.09], [0.34, 4.41, 26.81], [2.91, 3.46, 27.2], [0.64, 1.72, 27.03], [1.49, 6.38, 26.72], [5.59, 8.3, 26.58], [1.24, 0.13, 26.11], [4.01, 4.91, 25.68], [2.74, 1.08, 25.57], [1.62, 2.96, 25.38], [2.21, 5.36, 24.87], [3.72, 3.47, 24.41]], "relaxed_positions_A": [[3.9, 1.04, 6.64], [4.2, 3.6, 6.63], [5.49, 4.65, 7.61], [4.04, 2.32, 7.38], [2.8, 2.06, 8.25], [5.27, 2.6, 8.26], [1.19, 0.37, 8.96], [1.71, 4.28, 8.97], [1.45, 2.33, 9.72], [2.9, 4.65, 9.76], [5.03, 1.22, 10.53], [3.06, 3.43, 10.52], [0.47, 3.43, 11.14], [2.43, 1.23, 11.14], [4.04, 2.33, 11.92], [5.49, 4.65, 11.92], [4.32, 4.25, 12.71], [3.76, 0.4, 12.71], [2.62, 2.72, 13.34], [0.28, 1.93, 13.34], [2.9, 4.65, 14.12], [1.45, 2.33, 14.12], [1.29, 3.55, 14.91], [1.61, 1.1, 14.91], [4.2, 1.1, 15.53], [3.88, 3.55, 15.53], [5.49, 4.65, 16.32], [4.04, 2.33, 16.32], [2.87, 1.93, 17.11], [5.21, 2.72, 17.11], [1.17, 0.4, 17.73], [1.73, 4.25, 17.73], [1.45, 2.33, 18.52], [2.9, 4.65, 18.52], [4.99, 1.24, 19.28], [3.07, 3.43, 19.3], [0.48, 3.44, 19.92], [2.37, 1.22, 19.92], [4.04, 2.34, 20.66], [0.34, 4.67, 20.74], [4.37, 4.23, 21.54], [3.71, 0.43, 21.47], [2.64, 2.68, 22.07], [0.32, 1.85, 22.03], [5.63, 9.19, 22.86], [1.32, 2.67, 22.45], [1.12, 3.64, 23.36], [0.51, 0.65, 24.38], [1.62, 5.7, 6.64], [1.92, 8.26, 6.63], [2.59, 0.0, 7.61], [1.76, 6.98, 7.38], [0.52, 6.71, 8.25], [2.99, 7.25, 8.26], [4.09, 5.02, 8.96], [4.61, 8.94, 8.97], [4.35, 6.98, 9.72], [5.18, 0.0, 9.76], [2.75, 5.87, 10.53], [0.78, 8.08, 10.52], [3.37, 8.08, 11.14], [5.33, 5.88, 11.14], [1.76, 6.98, 11.92], [3.21, 9.3, 11.92], [2.04, 8.91, 12.71], [1.48, 5.05, 12.71], [5.53, 7.38, 13.34], [3.18, 6.58, 13.34], [0.62, 9.3, 14.12], [4.35, 6.98, 14.12], [4.19, 8.21, 14.91], [4.51, 5.75, 14.91], [1.92, 5.75, 15.53], [1.6, 8.21, 15.53], [3.21, 9.3, 16.32], [1.76, 6.98, 16.32], [0.59, 6.58, 17.11], [2.94, 7.38, 17.11], [4.07, 5.05, 17.73], [4.63, 8.91, 17.73], [4.35, 6.98, 18.52], [0.62, 9.3, 18.52], [2.75, 5.89, 19.29], [0.77, 8.08, 19.33], [3.35, 8.07, 19.96], [5.32, 5.9, 19.97], [1.79, 6.95, 20.77], [3.15, 9.3, 20.73], [2.04, 8.86, 21.59], [1.57, 5.04, 21.44], [5.63, 7.24, 22.29], [3.22, 6.54, 22.28], [2.98, 4.66, 23.06], [4.38, 6.94, 23.14], [4.25, 8.24, 23.75], [4.53, 5.79, 23.98], [3.25, 2.23, 45.27], [0.37, 0.54, 44.85], [1.24, 2.55, 44.79], [5.43, 4.65, 44.74], [1.49, 5.55, 43.8], [3.94, 1.11, 44.03], [2.92, 6.66, 43.58], [1.75, 8.62, 43.24], [2.05, 3.92, 43.01], [4.89, 2.33, 42.83], [2.23, 1.26, 42.84], [4.74, 8.82, 42.81], [4.17, 4.4, 42.77], [0.44, 6.29, 42.4], [4.1, 7.27, 41.79], [1.32, 2.6, 41.74], [2.6, 8.23, 41.15], [3.65, 0.84, 40.96], [3.48, 5.62, 40.89], [0.36, 3.95, 40.66], [2.86, 2.88, 40.56], [0.62, 1.21, 40.49], [1.36, 5.96, 40.32], [5.18, 7.94, 40.2], [1.69, 8.89, 39.55], [3.97, 4.24, 39.55], [2.7, 0.54, 38.87], [1.38, 2.52, 38.74], [2.11, 7.25, 38.57], [5.07, 5.57, 38.44], [2.41, 4.53, 38.42], [4.41, 2.82, 38.28], [4.28, 7.63, 38.13], [0.08, 0.2, 37.94], [3.76, 1.2, 37.29], [1.49, 5.86, 37.29], [2.26, 2.2, 36.63], [3.87, 4.08, 36.44], [3.74, 8.89, 36.29], [0.56, 7.18, 36.15], [3.08, 6.14, 36.13], [0.86, 4.46, 36.01], [1.59, 9.19, 35.84], [4.83, 1.87, 35.7], [1.28, 2.82, 35.02], [4.18, 7.47, 35.02], [2.91, 3.77, 34.34], [1.6, 5.75, 34.21], [1.7, 1.17, 34.04], [5.29, 8.8, 33.91], [2.62, 7.76, 33.89], [4.62, 6.05, 33.76], [3.87, 1.55, 33.6], [0.3, 3.43, 33.42], [3.98, 4.43, 32.76], [1.7, 9.09, 32.76], [2.48, 5.44, 32.1], [4.09, 7.31, 31.92], [3.34, 2.81, 31.76], [0.16, 1.11, 31.62], [2.67, 0.07, 31.61], [1.08, 7.69, 31.48], [1.18, 3.12, 31.31], [5.05, 5.1, 31.17], [1.5, 6.06, 30.51], [3.79, 1.4, 30.51], [3.15, 6.96, 29.8], [1.87, 8.97, 29.68], [1.9, 4.45, 29.5], [4.89, 2.75, 29.39], [2.24, 1.74, 29.41], [4.87, 9.27, 29.26], [4.08, 4.83, 28.99], [0.55, 6.66, 28.88], [4.34, 7.73, 28.15], [1.31, 3.05, 28.3], [2.8, 8.64, 27.61], [3.71, 1.34, 27.45], [3.68, 6.19, 27.1], [0.32, 4.39, 26.86], [2.89, 3.49, 27.2], [0.66, 1.7, 27.08], [1.47, 6.39, 26.77], [5.55, 8.34, 26.62], [1.22, 0.13, 26.13], [3.97, 4.88, 25.73], [2.72, 1.08, 25.56], [1.55, 2.97, 25.37], [2.19, 5.35, 24.89], [3.73, 3.47, 24.42]], "largest_force_eV_per_A": 0.023}, "notes_on_the_results": {"warnings": ["In the slab of GdGaO₃, the elements' potentials have shifted from the bulk's by amounts that differ by 0.34 eV, and their mean places its edges.", "GdGaO₃'s bare levels, and so the dipole, are those of its partly filled plane, and may be far from a real surface's. So may the line-up, where the crystals hardly bond.", "The joined cell has rearranged, moving an atom of O in NbBO₄ by 1.4 Å, and another search could end elsewhere.", "The crystals have begun to react or mix, and the values include that. These atoms have lost at least half of their shortest bonds to their own crystal, and are bonded to the other: 1 O of NbBO₄ (from B to Ga).", "Alone, the slab of NbBO₄ has rearranged, moving an atom of O by 1.3 Å, much as in the joined cell. Its bare levels are that slab's, and the work is measured against it."]}, "run_times": ["structure search with the learned potential PET-MAD and D3 (186 atoms): 601 s on 16 vCPUs (AMD EPYC).", "r²SCAN+rVV10 potentials and edges of a bulk crystal in our DFT code (12 atoms): 6 s on 16 vCPUs (AMD EPYC).", "HSE06 band edges of a bulk crystal in our DFT code (12 atoms): 11 s on 16 vCPUs (AMD EPYC).", "r²SCAN+rVV10 potentials and edges of a bulk crystal in our DFT code (20 atoms): 6 s on 16 vCPUs (AMD EPYC).", "HSE06 band edges of a bulk crystal in our DFT code (20 atoms): 21 s on 60 vCPUs (AMD EPYC).", "r²SCAN+rVV10 relaxation of a slab in our DFT code, 4 runs (90 to 186 atoms): 357 to 3,251 s each on 16 vCPUs (AMD EPYC).", "r²SCAN+rVV10 single point of a slab in our DFT code, 4 runs (90 to 186 atoms): 72 to 391 s each on 16 vCPUs (AMD EPYC).", "r²SCAN+rVV10 relaxation of a slab in our DFT code (96 atoms): 76 s on 16 vCPUs (AMD EPYC).", "r²SCAN+rVV10 single point of a slab in our DFT code (96 atoms): 38 s on 16 vCPUs (AMD EPYC)."]}